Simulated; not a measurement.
{"formula": "Ti10In3Sb3", "space_group": "P-62m", "property": "Bader charges", "method": {"name": "r²SCAN, with Bader's analysis of the density", "program": "our DFT code", "known_error": "In our tests on over 100 crystals, our DFT code's and VASP's mean charges of an element differed by 0.01 e in the median, and by about 0.3 e at most, in perchlorates, where our DFT code's match a calculation with all the electrons."}, "notes": ["Sites are numbered by element in the order of the structure's list, and are given only where an element's atoms differ by 0.05 e or more.", "A Bader charge is not an oxidation state: in a salt it's usually smaller, and in an alloy it also counts how the atoms share the space.", "Our own script averages the atoms' charges, and gives any maximum of the density on a bond between two like atoms of a non-metal or metalloid to those atoms.", "Electrons between the atoms, as in an electride, count as an atom's unless the density has a maximum there.", "The values leave out spin–orbit coupling."], "values": {"mean_charges_e": {"Ti": 1.0, "In": -1.55, "Sb": -1.77}, "charges_of_unlike_sites_e": {"Ti1": 1.04, "Ti2": 0.99, "Ti3": 0.97}, "mean_basin_volumes_Å3": {"Ti": 13.5, "In": 26.5, "Sb": 29.1}}, "structure": {"cell": {"a": 8.031, "c": 5.412}, "sites": [["Ti", "3f", 0.2453, 0, 0], ["Ti", "3g", 0.7591, 0, 0.5], ["Ti", "4h", "1/3", "2/3", 0.2505], ["In", "3f", 0.6095, 0, 0], ["Sb", "3g", 0.3924, 0, 0.5]], "relaxed_in": "r²SCAN", "starting_structure": "a guess, made by putting other elements into a structure that a learned potential had relaxed, and scaling its cell"}, "ground_state": {"method": "r²SCAN", "program": "our DFT code", "energy_above_hull_meV_per_atom": 53, "magnetic_order": "none"}, "run_times": {"this_property": ["Our DFT code, r²SCAN single point with Bader charges (16 atoms, 324 k-points): 1.8 min on 4 vCPUs (Intel Xeon)."]}}